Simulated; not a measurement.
{"material": "I-42d AgAlS₂(110) on R-3 CaSnF₆(01-12)", "family": "junctions of semiconductors and insulators", "design": {"substrate": "CaSnF6", "film": "AgAlS2", "fit": 1}, "method": "One abrupt interface between two stoichiometric slabs in vacuum, at 0 K, with the film strained to the substrate. Indices are on the axes of each space group's standard setting. Each crystal was relaxed beforehand in r²SCAN+rVV10 in VASP. The learned potential PET-MAD ranked its faces and endings, and with D3 chose the arrangement, and but for magnetic metals and some other magnets set the film's thinning and inner displacements and each slab's far face, which DFT holds as they are. r²SCAN+rVV10 in our DFT code (PAW, 480 eV, dipole correction) relaxed up to 6 Å on each side of the interface, and the same atoms of each slab alone, for up to three pairs of endings. The values are those of the pair with the highest work of separation less the cost of its two cuts, which is the potential's less what the bare slabs gain in DFT. Band edges are those of the unstrained bulk crystals in HSE06, plus any spin–orbit shift from r²SCAN in VASP, lined up by the atoms' potentials in each slab's middle, and followed to the interface along any field there.", "check_against_measurements": {"summary": "The valence offsets were compared with published measurements on 103 pairs, whatever face was measured, and the conduction offsets on 40, many of them derived from measured gaps. They were 0.91 and 0.93 eV off (root mean square). Half of the valence offsets were within 0.38 eV, but 19 missed by over 1 eV, and the worst by 3.9 eV. Sorted afterwards, those with a face that is said to be made neutral by a partly filled plane, or with a warning of a field, did no better than predicting no change, and those with a gap of over 6 eV were about 1.2 eV off. The work and the dipole are unchecked. About a fifth of the library was added after this comparison: most of its magnets, ordered alloys and semimetals, every crystal of over 24 atoms, and those with Pr, Nd or a noble gas.", "properties": {"valence offset": {"bar": "missed, with a mean error in a change of 0.92 eV, against a bar of 0.35 and 1.76 for predicting no change", "least_change_taken_as_resolved": "0.95 eV"}, "conduction offset": {"bar": "missed, with a mean error in a change of 0.70 eV, against a bar of 0.35 and 1.42 for predicting no change", "least_change_taken_as_resolved": "0.95 eV"}}}, "known_limit": "Our DFT code often warns that a k-mesh, which is shifted off Γ, lacks the crystal's symmetry. For 107 bulk crystals with that warning, the HSE06 gaps were within 0.1 eV of VASP's. Its effect on the slabs is untested.", "warnings": ["Nothing tests how far the two crystals would react in time, or whether this interface could be grown. Other faces, endings or oxygen contents can give very different values."], "caution": "Some of these results are doubtful; see the notes after them.", "substrate": {"formula": "CaSnF6", "space_group": "R-3", "lattice_lengths_A": [5.176, 5.176, 15.222], "face": "(01-12)", "cells_in_the_ending": 1, "outer_planes_before_relaxing": "F, F₂ at 1.2 Å, CaSn at 1.8 Å, F₂ at 2.4 Å (the cut goes through a plane of F₂, and leaves it partly filled, with F)", "on_the_relaxed_bare_face": "each element's outermost atom lies at a depth of 0.0 Å for F, 1.7 Å for Sn and 1.8 Å for Ca", "hse06_gap_eV": 7.97, "r2scan_rvv10_gap_without_spin_orbit_coupling_eV": 6.47, "spin_orbit_coupling_included": true, "bare_ionisation_energy_eV": 11.27, "bare_electron_affinity_eV": 3.3}, "film": {"formula": "AgAlS2", "space_group": "I-42d", "lattice_lengths_A": [5.707, 5.707, 10.278], "face": "(110)", "cells_in_the_ending": 1, "outer_planes_before_relaxing": "AgAlS, S at 0.4 Å, AgAlS at 2.1 Å, S at 2.4 Å", "on_the_relaxed_bare_face": "each element's outermost atom lies at a depth of 0.0 Å for S, 1.1 Å for Ag and 1.1 Å for Al", "note": "The lattice lengths are the unstrained crystal's, and the bare levels the strained film's.", "hse06_gap_eV": 3.19, "r2scan_rvv10_gap_without_spin_orbit_coupling_eV": 2.51, "spin_orbit_coupling_included": true, "bare_ionisation_energy_eV": 6.93, "bare_electron_affinity_eV": 3.74}, "fit": "3 cells of AgAlS₂(110) on 4 of CaSnF₆(01-12), with [001] along [2-1-10], in 121.9 Å² and 268 atoms; the film is strained by +0.7% and −2.7% in the plane and +0.8% along its normal", "values": {"valence_offset_eV": 4.86, "conduction_offset_eV": 0.08, "work_of_separation_J_per_m2": 0.56, "shortest_distance_across_A": 1.79, "interface_dipole_eV": 0.52, "alignment": "between types I and II, as the two conduction edges are nearly level"}, "standard_errors": {}, "definitions": {"valence_offset_eV": "The film's valence edge less the substrate's.", "conduction_offset_eV": "The film's conduction edge less the substrate's.", "work_of_separation_J_per_m2": "The energy to part the interface into two relaxed slabs, with the film still strained.", "shortest_distance_across_A": "The shortest distance between an atom of the substrate and one of the film.", "interface_dipole_eV": "How far joining raises the film's levels against the substrate's, from where a common vacuum level puts them."}, "search": ["the learned potential PET-MAD, with D3's dispersion, relaxed 32 placings, and has a work of separation of 0.64 J/m² for this one", "CaSnF₆ ends, before relaxing and in one cell of its face, in F, F₂ at 1.2 Å, CaSn at 1.8 Å, F₂ at 2.4 Å (the cut goes through a plane of F₂, and leaves it partly filled, with F)", "AgAlS₂ ends, before relaxing and in one cell of its face, in AgAlS, S at 0.4 Å, AgAlS at 2.1 Å, S at 2.4 Å"], "other_endings": [], "bonding": "shortest distance across 1.79 Å (Al–F, the film's atom first); contacts within 1.17 times their covalent radii and 0.7 Å of both atoms' shortest: Al–F 1.6 per nm² at 1.79–1.80 Å, S–Ca 1.6 per nm² at 2.80–3.15 Å", "structure": {"cell_A": [[-10.353, 0.0, 0.0], [-5.176, -11.777, 0.0], [0.0, 0.0, 51.2]], "symbols": "F F F Ca Sn F F F F F F Ca Sn F F F F F F Ca Sn F F F F F F Ca Sn F F F F F F Ca Sn F F F F F F Ca Sn F F F F F F Ca Sn F F F F F F Ca Sn F F F F F F Ca Sn F F F F F F Ca Sn F F F F F F Ca Sn F F F F F F Ca Sn F F F F F F Ca Sn F F F F F F Ca Sn F F F F F F Ca Sn F F F F F F Ca Sn F F F F F F Ca Sn F F F F F F Ca Sn F F F F F F Ca Sn F F F F F F Ca Sn F F F S Ag Al S S Ag Al S S Ag Al S S Ag Al S S Ag Al S S Ag Al S S Ag Al S S Ag Al S S Ag Al S S Ag Al S S Ag Al S S Ag Al S S Ag Al S S Ag Al S S Ag Al S S Ag Al S S Ag Al S S Ag Al S S Ag Al S S Ag Al S S Ag Al S S Ag Al S S Ag Al S S Ag Al S S Ag Al S S Ag Al S S Ag Al S", "substrate_atoms": 160, "positions_from_the_learned_potential_A": [[-6.84, -5.93, 6.86], [-8.59, -2.03, 7.98], [-9.32, -5.19, 8.04], [-10.29, -3.31, 8.67], [-7.7, -0.33, 8.55], [-6.17, -1.44, 9.17], [-6.91, -4.51, 9.21], [-8.47, -0.61, 10.36], [-9.54, -3.59, 10.72], [-5.98, -5.58, 11.9], [-6.76, -2.87, 11.91], [-7.76, -0.94, 12.49], [-10.35, -3.88, 12.49], [-8.76, -4.89, 13.08], [-9.55, -2.17, 13.09], [-5.97, -4.19, 14.28], [-6.97, -1.3, 14.57], [-8.57, -3.31, 15.76], [-9.36, -0.6, 15.77], [-10.35, -4.55, 16.36], [-7.76, -1.61, 16.36], [-6.17, -2.62, 16.95], [-6.96, -5.79, 16.95], [-8.56, -1.91, 18.14], [-9.56, -4.91, 18.43], [-5.98, -1.04, 19.62], [-6.77, -4.21, 19.63], [-7.76, -2.28, 20.22], [-10.35, -5.22, 20.22], [-8.76, -0.35, 20.83], [-9.54, -3.53, 20.87], [-5.92, -5.46, 22.05], [-7.15, -2.4, 22.42], [-8.54, -4.47, 23.72], [-9.36, -1.82, 24.22], [-10.27, -5.83, 24.08], [-7.67, -2.81, 24.25], [-6.05, -3.83, 24.62], [-6.89, -1.11, 24.85], [-8.09, -3.42, 26.2], [-12.02, -5.93, 6.86], [-3.41, -2.03, 7.98], [-4.14, -5.19, 8.04], [-5.11, -3.31, 8.67], [-2.53, -0.33, 8.55], [-0.99, -1.44, 9.17], [-12.09, -4.51, 9.21], [-3.29, -0.61, 10.36], [-4.36, -3.59, 10.72], [-11.15, -5.58, 11.9], [-1.59, -2.87, 11.91], [-2.59, -0.94, 12.49], [-5.18, -3.88, 12.49], [-3.58, -4.89, 13.08], [-4.38, -2.17, 13.09], [-11.15, -4.19, 14.28], [-1.79, -1.3, 14.57], [-3.39, -3.31, 15.76], [-4.18, -0.6, 15.77], [-5.18, -4.55, 16.36], [-2.59, -1.61, 16.36], [-11.35, -2.62, 16.95], [-12.14, -5.79, 16.95], [-3.38, -1.91, 18.14], [-4.38, -4.91, 18.43], [-0.8, -1.04, 19.62], [-11.95, -4.21, 19.63], [-2.59, -2.28, 20.22], [-5.18, -5.22, 20.22], [-3.6, -0.34, 20.85], [-4.42, -3.47, 20.77], [-11.11, -5.52, 22.03], [-1.79, -2.35, 22.36], [-3.3, -4.57, 22.96], [-4.23, -1.97, 23.66], [-4.96, -5.69, 24.07], [-2.61, -3.05, 24.02], [-11.25, -3.88, 24.51], [-1.96, -1.37, 24.9], [-3.43, -4.19, 25.42], [-1.66, -0.04, 6.86], [-8.59, -7.92, 7.98], [-9.32, -11.08, 8.04], [-10.29, -9.2, 8.67], [-7.7, -6.22, 8.55], [-6.17, -7.32, 9.17], [-6.91, -10.4, 9.21], [-8.47, -6.5, 10.36], [-9.54, -9.48, 10.72], [-5.98, -11.47, 11.9], [-6.76, -8.76, 11.91], [-7.76, -6.83, 12.49], [-10.35, -9.77, 12.49], [-8.76, -10.78, 13.08], [-9.55, -8.06, 13.09], [-5.97, -10.07, 14.28], [-6.97, -7.19, 14.57], [-8.57, -9.2, 15.76], [-9.36, -6.49, 15.77], [-10.35, -10.44, 16.36], [-7.76, -7.49, 16.36], [-6.17, -8.5, 16.95], [-6.96, -11.68, 16.95], [-8.56, -7.8, 18.14], [-9.56, -10.8, 18.43], [-5.98, -6.93, 19.62], [-6.77, -10.1, 19.63], [-7.76, -8.16, 20.22], [-10.35, -11.11, 20.22], [-8.77, -6.23, 20.85], [-9.55, -9.42, 20.87], [-5.89, -11.41, 22.06], [-6.99, -8.47, 22.26], [-8.44, -10.48, 23.72], [-9.34, -7.79, 23.55], [-10.26, -11.73, 24.11], [-7.66, -8.66, 24.09], [-5.99, -9.63, 24.41], [-6.86, -6.89, 24.51], [-8.24, -8.88, 25.91], [-6.84, -0.04, 6.86], [-13.77, -7.92, 7.98], [-14.5, -11.08, 8.04], [-5.11, -9.2, 8.67], [-12.88, -6.22, 8.55], [-11.34, -7.32, 9.17], [-12.09, -10.4, 9.21], [-3.29, -6.5, 10.36], [-4.36, -9.48, 10.72], [-11.15, -11.47, 11.9], [-11.94, -8.76, 11.91], [-12.94, -6.83, 12.49], [-5.18, -9.77, 12.49], [-13.93, -10.78, 13.08], [-4.38, -8.06, 13.09], [-11.15, -10.07, 14.28], [-12.15, -7.19, 14.57], [-13.74, -9.2, 15.76], [-4.18, -6.49, 15.77], [-5.18, -10.44, 16.36], [-12.94, -7.49, 16.36], [-11.35, -8.5, 16.95], [-12.14, -11.68, 16.95], [-13.73, -7.8, 18.14], [-14.74, -10.8, 18.43], [-11.15, -6.93, 19.62], [-11.95, -10.1, 19.63], [-12.94, -8.16, 20.22], [-5.18, -11.11, 20.22], [-3.6, -6.26, 20.83], [-4.37, -9.42, 20.86], [-11.07, -11.4, 22.07], [-12.3, -8.75, 22.32], [-13.81, -10.53, 24.12], [-4.16, -7.78, 23.8], [-5.44, -11.74, 24.22], [-12.89, -8.8, 24.17], [-11.29, -9.79, 24.72], [-12.09, -7.03, 24.47], [-13.29, -8.49, 26.19], [-10.18, -10.3, 44.34], [-4.08, -4.38, 43.29], [-4.22, -0.19, 43.25], [-5.19, -2.14, 43.64], [-2.46, -0.3, 41.89], [-11.22, -2.37, 42.04], [-6.37, -10.21, 41.76], [-7.55, -0.46, 41.48], [-5.07, -2.48, 39.9], [-3.72, -0.35, 39.67], [-3.74, -4.27, 39.7], [-10.26, -10.0, 39.58], [-7.64, -0.19, 37.86], [-6.27, -10.15, 37.68], [-11.5, -10.16, 37.68], [-2.45, -0.5, 37.49], [-10.22, -10.32, 35.83], [-3.68, -4.27, 35.64], [-3.73, -0.35, 35.65], [-5.05, -2.15, 35.46], [-2.46, -0.19, 33.79], [-1.1, -2.3, 33.62], [-6.32, -10.16, 33.61], [-7.63, -0.5, 33.42], [-5.11, -2.5, 31.72], [-3.9, -0.31, 31.73], [-3.75, -4.29, 31.57], [-10.27, -9.9, 31.41], [-7.47, -0.26, 29.86], [-6.01, -2.28, 29.18], [-1.19, -2.3, 29.6], [-2.43, -0.41, 29.65], [-10.3, -10.28, 27.76], [-4.05, -4.22, 27.89], [-4.1, -0.38, 28.21], [-4.78, -2.0, 27.01], [-5.0, -6.38, 44.34], [-9.26, -0.46, 43.29], [-4.22, -8.05, 43.25], [-5.19, -9.99, 43.64], [-12.81, -8.15, 41.89], [-11.22, -10.23, 42.04], [-11.54, -6.28, 41.76], [-7.55, -8.31, 41.48], [-5.07, -10.33, 39.9], [-3.72, -8.2, 39.67], [-8.92, -0.34, 39.7], [-5.09, -6.07, 39.58], [-7.64, -8.04, 37.86], [-11.45, -6.23, 37.68], [-6.32, -6.23, 37.68], [-12.81, -8.35, 37.49], [-5.05, -6.39, 35.83], [-8.86, -0.35, 35.64], [-3.73, -8.2, 35.65], [-5.05, -10.01, 35.46], [-12.82, -8.04, 33.79], [-11.45, -10.15, 33.62], [-11.5, -6.23, 33.61], [-7.63, -8.35, 33.42], [-5.0, -10.31, 31.8], [-3.7, -8.13, 31.56], [-8.91, -0.38, 31.59], [-5.11, -6.05, 31.33], [-7.58, -8.02, 29.78], [-6.08, -10.07, 29.53], [-11.57, -10.07, 29.56], [-12.92, -8.3, 29.31], [-5.14, -6.47, 27.5], [-9.23, -0.18, 28.18], [-4.05, -8.46, 27.57], [-5.33, -10.18, 27.18], [-10.18, -2.45, 44.34], [-9.26, -8.31, 43.29], [-9.4, -4.12, 43.25], [-10.36, -6.07, 43.64], [-7.63, -4.22, 41.89], [-6.04, -6.3, 42.04], [-6.37, -2.36, 41.76], [-2.38, -4.39, 41.48], [-10.25, -6.41, 39.9], [-8.9, -4.28, 39.67], [-8.92, -8.2, 39.7], [-10.26, -2.15, 39.58], [-2.46, -4.11, 37.86], [-6.27, -2.3, 37.68], [-1.15, -2.31, 37.68], [-7.63, -4.42, 37.49], [-10.22, -2.47, 35.83], [-8.86, -8.2, 35.64], [-8.91, -4.27, 35.65], [-10.22, -6.08, 35.46], [-7.64, -4.11, 33.79], [-6.27, -6.23, 33.62], [-6.32, -2.31, 33.61], [-2.45, -4.42, 33.42], [-10.29, -6.35, 31.7], [-8.8, -4.32, 31.49], [-8.92, -8.12, 31.58], [-10.2, -2.19, 31.43], [-2.39, -4.19, 29.79], [-11.37, -6.26, 29.09], [-6.34, -6.18, 29.39], [-7.6, -4.31, 29.27], [-10.45, -2.34, 27.68], [-9.22, -7.97, 27.94], [-9.07, -4.08, 27.54], [-10.09, -5.91, 26.94]], "relaxed_positions_A": [[-6.84, -5.93, 6.86], [-8.59, -2.03, 7.98], [-9.32, -5.19, 8.04], [-10.29, -3.31, 8.67], [-7.7, -0.33, 8.55], [-6.17, -1.44, 9.17], [-6.91, -4.51, 9.21], [-8.47, -0.61, 10.36], [-9.54, -3.59, 10.72], [-5.98, -5.58, 11.9], [-6.76, -2.87, 11.91], [-7.76, -0.94, 12.49], [-10.35, -3.88, 12.49], [-8.76, -4.89, 13.08], [-9.55, -2.17, 13.09], [-5.97, -4.19, 14.28], [-6.97, -1.3, 14.57], [-8.57, -3.31, 15.76], [-9.36, -0.6, 15.77], [-10.35, -4.55, 16.36], [-7.76, -1.61, 16.36], [-6.17, -2.62, 16.95], [-6.96, -5.79, 16.95], [-8.56, -1.91, 18.14], [-9.56, -4.91, 18.43], [-5.98, -1.04, 19.62], [-6.77, -4.21, 19.63], [-7.76, -2.28, 20.22], [-10.35, -5.22, 20.22], [-8.73, -0.32, 20.76], [-9.55, -3.52, 20.82], [-5.87, -5.48, 22.04], [-7.17, -2.39, 22.38], [-8.56, -4.45, 23.62], [-9.38, -1.82, 24.13], [-10.26, -5.8, 24.11], [-7.69, -2.8, 24.22], [-6.05, -3.81, 24.53], [-6.93, -1.1, 24.79], [-8.11, -3.45, 26.13], [-12.02, -5.93, 6.86], [-3.41, -2.03, 7.98], [-4.14, -5.19, 8.04], [-5.11, -3.31, 8.67], [-2.53, -0.33, 8.55], [-0.99, -1.44, 9.17], [-12.09, -4.51, 9.21], [-3.29, -0.61, 10.36], [-4.36, -3.59, 10.72], [-11.15, -5.58, 11.9], [-1.59, -2.87, 11.91], [-2.59, -0.94, 12.49], [-5.18, -3.88, 12.49], [-3.58, -4.89, 13.08], [-4.38, -2.17, 13.09], [-11.15, -4.19, 14.28], [-1.79, -1.3, 14.57], [-3.39, -3.31, 15.76], [-4.18, -0.6, 15.77], [-5.18, -4.55, 16.36], [-2.59, -1.61, 16.36], [-11.35, -2.62, 16.95], [-12.14, -5.79, 16.95], [-3.38, -1.91, 18.14], [-4.38, -4.91, 18.43], [-0.8, -1.04, 19.62], [-11.95, -4.21, 19.63], [-2.59, -2.28, 20.22], [-5.18, -5.22, 20.22], [-3.56, -0.32, 20.76], [-4.43, -3.45, 20.71], [-11.09, -5.52, 22.01], [-1.81, -2.36, 22.32], [-3.35, -4.52, 22.92], [-4.23, -1.91, 23.6], [-4.94, -5.68, 24.14], [-2.63, -3.01, 24.0], [-11.27, -3.86, 24.44], [-1.96, -1.33, 24.84], [-3.43, -4.2, 25.37], [-1.66, -0.04, 6.86], [-8.59, -7.92, 7.98], [-9.32, -11.08, 8.04], [-10.29, -9.2, 8.67], [-7.7, -6.22, 8.55], [-6.17, -7.32, 9.17], [-6.91, -10.4, 9.21], [-8.47, -6.5, 10.36], [-9.54, -9.48, 10.72], [-5.98, -11.47, 11.9], [-6.76, -8.76, 11.91], [-7.76, -6.83, 12.49], [-10.35, -9.77, 12.49], [-8.76, -10.78, 13.08], [-9.55, -8.06, 13.09], [-5.97, -10.07, 14.28], [-6.97, -7.19, 14.57], [-8.57, -9.2, 15.76], [-9.36, -6.49, 15.77], [-10.35, -10.44, 16.36], [-7.76, -7.49, 16.36], [-6.17, -8.5, 16.95], [-6.96, -11.68, 16.95], [-8.56, -7.8, 18.14], [-9.56, -10.8, 18.43], [-5.98, -6.93, 19.62], [-6.77, -10.1, 19.63], [-7.76, -8.16, 20.22], [-10.35, -11.11, 20.22], [-8.75, -6.22, 20.79], [-9.56, -9.4, 20.81], [-5.83, -11.43, 22.07], [-7.04, -8.45, 22.23], [-8.47, -10.45, 23.72], [-9.34, -7.75, 23.54], [-10.26, -11.7, 24.23], [-7.66, -8.64, 24.08], [-5.98, -9.6, 24.29], [-6.86, -6.86, 24.45], [-8.18, -8.87, 25.91], [-6.84, -0.04, 6.86], [-13.77, -7.92, 7.98], [-14.5, -11.08, 8.04], [-5.11, -9.2, 8.67], [-12.88, -6.22, 8.55], [-11.34, -7.32, 9.17], [-12.09, -10.4, 9.21], [-3.29, -6.5, 10.36], [-4.36, -9.48, 10.72], [-11.15, -11.47, 11.9], [-11.94, -8.76, 11.91], [-12.94, -6.83, 12.49], [-5.18, -9.77, 12.49], [-13.93, -10.78, 13.08], [-4.38, -8.06, 13.09], [-11.15, -10.07, 14.28], [-12.15, -7.19, 14.57], [-13.74, -9.2, 15.76], [-4.18, -6.49, 15.77], [-5.18, -10.44, 16.36], [-12.94, -7.49, 16.36], [-11.35, -8.5, 16.95], [-12.14, -11.68, 16.95], [-13.73, -7.8, 18.14], [-14.74, -10.8, 18.43], [-11.15, -6.93, 19.62], [-11.95, -10.1, 19.63], [-12.94, -8.16, 20.22], [-5.18, -11.11, 20.22], [-3.58, -6.24, 20.76], [-4.38, -9.4, 20.81], [-11.0, -11.41, 22.08], [-12.32, -8.76, 22.27], [-13.79, -10.5, 24.06], [-4.17, -7.75, 23.72], [-5.41, -11.7, 24.31], [-12.89, -8.76, 24.14], [-11.27, -9.72, 24.64], [-12.11, -6.98, 24.34], [-13.26, -8.43, 26.13], [-10.17, -10.32, 44.27], [-4.07, -4.4, 43.22], [-4.21, -0.21, 43.19], [-5.18, -2.16, 43.57], [-2.44, -0.31, 41.82], [-11.2, -2.39, 41.97], [-6.36, -10.23, 41.69], [-7.54, -0.48, 41.41], [-5.06, -2.5, 39.83], [-3.71, -0.37, 39.61], [-3.73, -4.29, 39.63], [-10.25, -10.02, 39.51], [-7.63, -0.2, 37.79], [-6.26, -10.17, 37.62], [-11.49, -10.18, 37.61], [-2.44, -0.52, 37.42], [-10.21, -10.33, 35.77], [-3.67, -4.29, 35.57], [-3.72, -0.36, 35.58], [-5.04, -2.17, 35.39], [-2.45, -0.2, 33.73], [-1.08, -2.32, 33.55], [-6.31, -10.18, 33.55], [-7.62, -0.52, 33.36], [-5.11, -2.52, 31.64], [-3.9, -0.33, 31.69], [-3.74, -4.3, 31.52], [-10.26, -9.92, 31.32], [-7.48, -0.26, 29.77], [-5.99, -2.27, 29.12], [-1.19, -2.3, 29.54], [-2.43, -0.41, 29.57], [-10.34, -10.29, 27.64], [-4.06, -4.19, 27.86], [-4.1, -0.38, 28.15], [-4.78, -1.98, 26.9], [-4.99, -6.4, 44.27], [-9.25, -0.47, 43.22], [-4.21, -8.06, 43.19], [-5.18, -10.01, 43.57], [-12.8, -8.17, 41.82], [-11.2, -10.24, 41.97], [-11.53, -6.3, 41.69], [-7.54, -8.33, 41.41], [-5.06, -10.35, 39.83], [-3.71, -8.22, 39.61], [-8.91, -0.36, 39.63], [-5.07, -6.09, 39.51], [-7.63, -8.06, 37.79], [-11.44, -6.24, 37.62], [-6.31, -6.25, 37.61], [-12.79, -8.37, 37.42], [-5.03, -6.41, 35.77], [-8.85, -0.37, 35.57], [-3.72, -8.22, 35.58], [-5.04, -10.02, 35.39], [-12.8, -8.06, 33.73], [-11.44, -10.17, 33.55], [-11.49, -6.25, 33.55], [-7.62, -8.37, 33.36], [-5.02, -10.34, 31.71], [-3.73, -8.16, 31.54], [-8.9, -0.39, 31.53], [-5.1, -6.06, 31.25], [-7.57, -8.03, 29.69], [-6.07, -10.09, 29.41], [-11.58, -10.08, 29.49], [-12.91, -8.29, 29.27], [-5.14, -6.46, 27.41], [-9.23, -0.21, 28.08], [-4.01, -8.44, 27.54], [-5.27, -10.16, 27.06], [-10.17, -2.47, 44.27], [-9.25, -8.33, 43.22], [-9.38, -4.14, 43.19], [-10.35, -6.09, 43.57], [-7.62, -4.24, 41.82], [-6.03, -6.32, 41.97], [-6.36, -2.37, 41.69], [-2.36, -4.4, 41.41], [-10.24, -6.42, 39.83], [-8.89, -4.3, 39.61], [-8.91, -8.21, 39.63], [-10.25, -2.16, 39.51], [-2.45, -4.13, 37.79], [-6.26, -2.32, 37.62], [-1.13, -2.33, 37.61], [-7.62, -4.44, 37.42], [-10.21, -2.48, 35.77], [-8.85, -8.22, 35.57], [-8.9, -4.29, 35.58], [-10.21, -6.1, 35.39], [-7.63, -4.13, 33.73], [-6.26, -6.24, 33.55], [-6.31, -2.33, 33.55], [-2.44, -4.44, 33.36], [-10.27, -6.38, 31.63], [-8.78, -4.34, 31.45], [-8.89, -8.15, 31.51], [-10.19, -2.21, 31.34], [-2.4, -4.18, 29.72], [-11.31, -6.25, 29.16], [-6.33, -6.19, 29.33], [-7.58, -4.3, 29.19], [-10.48, -2.36, 27.59], [-9.29, -7.97, 27.91], [-9.08, -4.1, 27.51], [-10.14, -5.91, 26.9]], "largest_force_eV_per_A": 0.042}, "notes_on_the_results": {"warnings": ["CaSnF₆'s bare levels, and so the dipole, are those of its partly filled plane, and may be far from a real surface's. So may the line-up, where the crystals hardly bond.", "Alone, the slab of CaSnF₆ has rearranged, moving an atom of F by 1.4 Å. Its bare levels are that slab's, and the work is measured against it."]}, "run_times": ["structure search with the learned potential PET-MAD and D3 (268 atoms): 806 s on 16 vCPUs (AMD EPYC).", "r²SCAN+rVV10 potentials and edges of a bulk crystal in our DFT code, 2 runs (8 atoms): 5 to 6 s each on 16 vCPUs (AMD EPYC).", "HSE06 band edges of a bulk crystal in our DFT code, 2 runs (8 atoms): 7 to 9 s each on 16 vCPUs (AMD EPYC).", "r²SCAN+rVV10 relaxation of a slab in our DFT code, 3 runs (108 to 268 atoms): 96 to 2,357 s each on 16 vCPUs (Intel Xeon).", "r²SCAN+rVV10 single point of a slab in our DFT code, 3 runs (108 to 268 atoms): 69 to 293 s each on 16 vCPUs (Intel Xeon)."]}